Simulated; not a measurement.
{"subject": "Diffusion of Mo's own atoms along the coincidence interface of Mo(110) with N-terminated wurtzite AlN(000-1)", "series": ["Solutes and the host's own atoms diffusing along the coincidence interface of Mo(110) with N-terminated wurtzite AlN(000-1), in which the moving element changes", "Diffusion of the host's own atoms along interfaces of Mo (bcc), in which the liner or cap changes"], "method": "Plane-wave PAW r²SCAN, at a cutoff of 510 eV, with no spin–orbit coupling, zero-point energy, tunnelling or entropy. The periodic cell has 152 sites and one defect, 8.2 Å from its images. Its size is fixed, as are the atoms at its second interface, 13.3 Å away through the Mo and 10.5 Å on the other side. The perfect crystal's cell has 128 sites, and meshes that are about as dense. A learned potential proposed the defect's forms and the hops between them, some of several atoms at once, from 4.5 Å into the Mo, where heights are negative, to 1.0 Å beyond the interface. An optimiser of ours then relaxed on r²SCAN's forces the forms that might be lowest, and the forms and saddles of the lowest routes, aiming at 0.03 eV/Å, on 5 k-points and with a Gaussian smearing of 0.25 eV. Those runs had no spin. Hops in which atoms pass from site to site in a ring round the cell were left out. Each relaxed hop was traced from end to end, in steps that move no atom by more than about 1 Å, so a short one may have no points but its ends and its top. No frequencies were calculated. Each energy is a single point on 30 k-points, with a search for lower electronic states, extrapolated from a smearing of 0.15 eV. There the program solves a few k-points and interpolates to the rest, and the search's trials take a coarser mesh. The other methods are such single points on r²SCAN's deciding structures, on 30 k-points, scaled to their own volume of Mo: PBEsol (480 eV, lengths × 0.9932) and RPBE (480 eV, lengths × 1.008). Lengths, charges and moments are r²SCAN's. A route is a chain of hops that carries the defect on without end, at least partly along the named direction, and its migration barrier is its highest point over that defect's lowest form. An activation energy adds the cost of forming that defect, with the host's atoms taken from or given to the perfect crystal.", "known_errors": "In random cases without a gap, a second search, twice as hard and on another potential, changed the easiest direction's value by 0.03 eV on average (2% of the mean value), and by over 0.1 eV in 4 of 32, and the other direction's by 0.02 eV on average (1% of the mean value), and by over 0.1 eV in 3 of 32. In tests, mostly of metals' grain boundaries, a new search in a cell of about twice the area changed the easiest direction's value by 0.15 eV on average (8% of the mean value), and by over 0.1 eV in 7 of 12, and the other direction's by 0.13 eV on average (6% of the mean value), and by over 0.1 eV in 3 of 11. One ordered boundary or interface at 0 K isn't a real one, which is more disordered and has many routes.", "lab_check": "This sort missed its lab check, of activation energies along wires' interfaces. Differences between liners or caps were off by 0.39 eV, or 128% of their measured size. Real liners and caps are often amorphous, and ours are crystals.", "clean_interface": {"method": "r²SCAN", "surface_cells_of_wire_and_partner": [6, 5], "angle_between_their_shortest_lattice_vectors_deg": 19.5, "wire_strain_percent": 0, "partner_principal_strains_percent": [1.4, -0.6], "wire_thickness_A": 13.3, "partner_thickness_A": 10.4, "wire_atoms_in_a_full_layer": 12, "wire_atoms_added_at_the_interface": 0, "wires_outer_layers": [{"atoms": 12, "spacing_from_the_partners_first_layer_A": 2.01}], "pairs_across_the_interface": {"Mo-Al": {"shortest_A": 2.73, "within_3.3_A": {"pairs_per_nm2": 21.4, "mean_A": 2.97}}, "Mo-N": {"shortest_A": 2.14, "within_2.7_A": {"pairs_per_nm2": 21.4, "mean_A": 2.39}}}, "work_of_separation_J_m2": 4.03, "work_of_parting_one_layer_within_the_wire_J_m2": 5.54, "found_by": "learned potentials' searches over translations and the number of the wire's atoms, with the lowest forms relaxed in r²SCAN. The orientation and termination were chosen, and the interface was kept sharp."}, "doubts": ["Some of these results are doubtful; see the notes after them."], "in_the_perfect_crystal": [{"defect": "the Mo vacancy", "searched": {"PET-MAD": {"starts": 5, "forms": 1, "paths": 2}, "r²SCAN": {"forms": 1, "paths": 1}}, "forms": [{"form": "A", "emptiest_Mo_site_before_it_was_emptied": {"neighbours_A": {"Mo": [2.73, 2.73, 2.73, 2.73, 2.73, 2.73, 2.73, 2.73, 3.15, 3.15, 3.15, 3.15, 3.15, 3.15]}, "next_atom_beyond_those_A": 4.46, "Voronoi_volume_A3": 15.6}, "nearest_atom_to_that_site_now_A": 2.71, "over_the_lowest_form_eV": {"r²SCAN": 0.0}}], "formation_energy_eV": {"r²SCAN": 3.06, "PBEsol": 2.98, "RPBE": 2.76}, "main_hops": [{"hop": 1, "between_forms": ["A", "A"], "atoms_that_move_A": [["Mo", 2.7]], "Mo_at_the_top": {"neighbours_A": {"Mo": [2.65, 2.65, 2.66, 2.69, 2.69, 2.69]}, "next_atom_beyond_those_A": 3.26, "Voronoi_volume_A3": 19.3, "Bader_charge_e": 0.13}, "top_over_its_two_ends_eV": {"r²SCAN": [1.35, 1.35]}, "top_over_the_lowest_form_eV": {"r²SCAN": 1.35}}], "lowest_route_in_any_direction": {"hops_in_a_repeat": 1, "repeat_A": 2.74, "highest_hop": 1, "migration_barrier_eV": {"r²SCAN": 1.35, "PBEsol": 1.25, "RPBE": 1.19}}}, {"defect": "the Mo interstitial", "searched": {"PET-MAD": {"starts": 39, "forms": 3, "paths": 282}, "r²SCAN": {"forms": 3, "paths": 7, "further_tops_looked_at": 23}}, "forms": [{"form": "A", "Mo_atom_farthest_off_a_site": {"neighbours_A": {"Mo": [2.22, 2.28, 2.49, 2.63, 2.63, 2.77, 2.78]}, "next_atom_beyond_those_A": 3.04, "Voronoi_volume_A3": 13.9, "from_the_nearest_Mo_site_A": 1.11, "Bader_charge_e": -0.23}, "host_atoms_well_off_their_sites": 2, "over_the_lowest_form_eV": {"r²SCAN": 0.0}}, {"form": "B", "Mo_atom_farthest_off_a_site": {"neighbours_A": {"Mo": [2.22, 2.28, 2.49, 2.63, 2.63, 2.77, 2.77]}, "next_atom_beyond_those_A": 3.03, "Voronoi_volume_A3": 13.9, "from_the_nearest_Mo_site_A": 1.11, "Bader_charge_e": -0.23}, "host_atoms_well_off_their_sites": 2, "over_the_lowest_form_eV": {"r²SCAN": 0.0}}], "formation_energy_eV": {"r²SCAN": 7.97, "PBEsol": 7.82, "RPBE": 7.41}, "main_hops": [{"hop": 1, "between_forms": ["A", "B"], "atoms_that_move_A": [["Mo", 0.72]], "Mo_at_the_top": {"neighbours_A": {"Mo": [2.25, 2.25, 2.54, 2.54, 2.7, 2.7, 2.85, 2.86]}, "next_atom_beyond_those_A": 3.25, "Voronoi_volume_A3": 13.9, "Bader_charge_e": -0.25}, "top_over_its_two_ends_eV": {"r²SCAN": [0.07, 0.07]}, "top_over_the_lowest_form_eV": {"r²SCAN": 0.07}}], "lowest_route_in_any_direction": {"hops_in_a_repeat": 2, "repeat_A": 5.46, "highest_hop": 1, "migration_barrier_eV": {"r²SCAN": 0.07, "PBEsol": 0.05, "RPBE": 0.06}}}], "at_the_interface": [{"defect": "the Mo vacancy", "searched": {"PET-MAD": {"starts": 44, "forms": 17, "paths": 65}, "r²SCAN": {"forms": 7, "paths": 5, "further_tops_looked_at": 1}}, "forms": [{"form": "A", "emptiest_Mo_site_before_it_was_emptied": {"height_A": -0.99, "neighbours_A": {"N": [2.46, 2.48], "Mo": [2.62, 2.66, 2.7, 2.74, 2.76, 2.78], "Al": [2.73]}, "next_atom_beyond_those_A": 3.07, "Voronoi_volume_A3": 14.8}, "nearest_atom_to_that_site_now_A": 2.49, "over_the_lowest_form_eV": {"r²SCAN": 0.0}}, {"form": "B", "emptiest_Mo_site_before_it_was_emptied": {"height_A": -1.02, "neighbours_A": {"N": [2.37, 2.62], "Mo": [2.62, 2.65, 2.72, 2.75, 2.77, 2.84, 3.09, 3.11, 3.12], "Al": [2.8]}, "next_atom_beyond_those_A": 3.13, "Voronoi_volume_A3": 14.8}, "nearest_atom_to_that_site_now_A": 2.38, "over_the_lowest_form_eV": {"r²SCAN": 0.07}}, {"form": "C", "emptiest_Mo_site_before_it_was_emptied": {"height_A": -1.03, "neighbours_A": {"N": [2.45, 2.48], "Mo": [2.61, 2.62, 2.67, 2.74, 2.84, 2.84, 3.04], "Al": [2.76]}, "next_atom_beyond_those_A": 3.1, "Voronoi_volume_A3": 14.7}, "nearest_atom_to_that_site_now_A": 2.46, "over_the_lowest_form_eV": {"r²SCAN": 0.15}}, {"form": "D", "emptiest_Mo_site_before_it_was_emptied": {"height_A": -1.0, "neighbours_A": {"N": [2.31, 2.85, 3.15], "Mo": [2.62, 2.65, 2.68, 2.71, 2.81, 2.84, 3.07, 3.12, 3.17, 3.19], "Al": [2.97, 3.14]}, "next_atom_beyond_those_A": 3.56, "Voronoi_volume_A3": 15.0}, "nearest_atom_to_that_site_now_A": 2.34, "over_the_lowest_form_eV": {"r²SCAN": 0.42}}, {"form": "E", "emptiest_Mo_site_before_it_was_emptied": {"height_A": -1.01, "neighbours_A": {"N": [2.19], "Mo": [2.62, 2.65, 2.68, 2.75, 2.77, 2.81], "Al": [2.99]}, "next_atom_beyond_those_A": 3.05, "Voronoi_volume_A3": 15.1}, "nearest_atom_to_that_site_now_A": 2.13, "over_the_lowest_form_eV": {"r²SCAN": 0.7}}, {"form": "F", "emptiest_Mo_site_before_it_was_emptied": {"height_A": -0.99, "neighbours_A": {"N": [2.46, 2.48], "Mo": [2.62, 2.66, 2.7, 2.74, 2.76, 2.78], "Al": [2.73]}, "next_atom_beyond_those_A": 3.07, "Voronoi_volume_A3": 14.8}, "nearest_atom_to_that_site_now_A": 1.6, "host_atoms_well_off_their_sites": 2, "over_the_lowest_form_eV": {"r²SCAN": 1.0}}, {"form": "G", "emptiest_Mo_site_before_it_was_emptied": {"height_A": -0.99, "neighbours_A": {"N": [2.14]}, "next_atom_beyond_those_A": 2.67, "Voronoi_volume_A3": 15.0}, "nearest_atom_to_that_site_now_A": 2.07, "over_the_lowest_form_eV": {"r²SCAN": 1.12}}], "main_hops": [{"hop": 1, "between_forms": ["B", "C"], "atoms_that_move_A": [["Mo", 2.48]], "Mo_at_the_top": {"height_A": -1.17, "neighbours_A": {"N": [2.2], "Mo": [2.45, 2.63, 2.7]}, "next_atom_beyond_those_A": 2.93, "Voronoi_volume_A3": 18.6, "Bader_charge_e": 0.35}, "top_over_its_two_ends_eV": {"r²SCAN": [0.97, 0.89]}, "top_over_the_lowest_form_eV": {"r²SCAN": 1.04}}, {"hop": 2, "between_forms": ["C", "F"], "atoms_that_move_A": [["Mo", 1.73], ["Mo", 1.58]], "Mo_at_the_top": {"height_A": -0.89, "neighbours_A": {"N": [2.08], "Mo": [2.49, 2.58, 2.72, 2.78]}, "next_atom_beyond_those_A": 2.92, "Voronoi_volume_A3": 16.6, "Bader_charge_e": 0.35}, "top_over_its_two_ends_eV": {"r²SCAN": [0.93, 0.08]}, "top_over_the_lowest_form_eV": {"r²SCAN": 1.08}}, {"hop": 3, "between_forms": ["F", "A"], "atoms_that_move_A": [["Mo", 1.41], ["Mo", 1.05]], "Mo_at_the_top": {"height_A": -0.88, "neighbours_A": {"N": [2.1], "Mo": [2.46, 2.56, 2.65]}, "next_atom_beyond_those_A": 2.91, "Voronoi_volume_A3": 16.5, "Bader_charge_e": 0.35}, "top_over_its_two_ends_eV": {"r²SCAN": [0.1, 1.09]}, "top_over_the_lowest_form_eV": {"r²SCAN": 1.09}}, {"hop": 4, "between_forms": ["B", "C"], "atoms_that_move_A": [["Mo", 2.98]], "Mo_at_the_top": {"height_A": -1.22, "neighbours_A": {"N": [2.24], "Mo": [2.44, 2.58, 2.64, 2.83]}, "next_atom_beyond_those_A": 3.0, "Voronoi_volume_A3": 18.4, "Bader_charge_e": 0.3}, "top_over_its_two_ends_eV": {"r²SCAN": [1.34, 1.25]}, "top_over_the_lowest_form_eV": {"r²SCAN": 1.41}}, {"hop": 5, "between_forms": ["A", "C"], "atoms_that_move_A": [["Mo", 2.73]], "Mo_at_the_top": {"height_A": -1.19, "neighbours_A": {"N": [2.25], "Mo": [2.48, 2.59, 2.61, 2.76, 2.89]}, "next_atom_beyond_those_A": 3.14, "Voronoi_volume_A3": 17.9, "Bader_charge_e": 0.3}, "top_over_its_two_ends_eV": {"r²SCAN": [1.54, 1.38]}, "top_over_the_lowest_form_eV": {"r²SCAN": 1.54}}], "lowest_route_along_[-111]": {"hops_in_a_repeat": 2, "repeat_A": {"[-111]": 5.46, "[1-12]": 0.0}, "highest_hop": 4, "migration_barrier_eV": {"r²SCAN": 1.41, "PBEsol": 1.41, "RPBE": 1.28}}, "lowest_route_along_[1-12]": {"hops_in_a_repeat": 3, "repeat_A": {"[-111]": 2.73, "[1-12]": 7.72}, "highest_hop": 5, "migration_barrier_eV": {"r²SCAN": 1.54, "PBEsol": 1.59, "RPBE": 1.36}}}, {"defect": "the Mo interstitial", "searched": {"PET-MAD": {"starts": 234, "forms": 42, "paths": 1663}, "r²SCAN": {"forms": 15, "paths": 16, "further_tops_looked_at": 44}}, "forms": [{"form": "A", "Mo_atom_farthest_off_a_site": {"height_A": -0.67, "neighbours_A": {"N": [2.06], "Mo": [2.27, 2.3, 2.37]}, "next_atom_beyond_those_A": 2.86, "Voronoi_volume_A3": 14.0, "from_the_nearest_Mo_site_A": 1.25, "Bader_charge_e": 0.24}, "host_atoms_well_off_their_sites": 2, "over_the_lowest_form_eV": {"r²SCAN": 0.0}}, {"form": "B", "Mo_atom_farthest_off_a_site": {"height_A": -0.67, "neighbours_A": {"N": [2.06], "Mo": [2.27, 2.3, 2.38]}, "next_atom_beyond_those_A": 2.86, "Voronoi_volume_A3": 14.0, "from_the_nearest_Mo_site_A": 1.25, "Bader_charge_e": 0.24}, "host_atoms_well_off_their_sites": 2, "over_the_lowest_form_eV": {"r²SCAN": 0.0}}, {"form": "C", "Mo_atom_farthest_off_a_site": {"height_A": -0.67, "neighbours_A": {"N": [2.06], "Mo": [2.28, 2.3, 2.4]}, "next_atom_beyond_those_A": 2.87, "Voronoi_volume_A3": 14.1, "from_the_nearest_Mo_site_A": 1.23, "Bader_charge_e": 0.23}, "host_atoms_well_off_their_sites": 2, "over_the_lowest_form_eV": {"r²SCAN": 0.24}}, {"form": "D", "Mo_atom_farthest_off_a_site": {"height_A": -0.17, "neighbours_A": {"N": [2.12, 2.2, 2.46], "Mo": [2.29, 2.44, 2.46, 2.5], "Al": [2.52]}, "next_atom_beyond_those_A": 2.72, "Voronoi_volume_A3": 11.4, "from_the_nearest_Mo_site_A": 1.78, "Bader_charge_e": 0.33}, "host_atoms_well_off_their_sites": 1, "over_the_lowest_form_eV": {"r²SCAN": 0.26}}, {"form": "E", "Mo_atom_farthest_off_a_site": {"height_A": -0.37, "neighbours_A": {"N": [1.97], "Mo": [2.33, 2.37, 2.37, 2.57]}, "next_atom_beyond_those_A": 2.69, "Voronoi_volume_A3": 12.9, "from_the_nearest_Mo_site_A": 1.49, "Bader_charge_e": 0.09}, "host_atoms_well_off_their_sites": 2, "over_the_lowest_form_eV": {"r²SCAN": 0.3}}, {"form": "F", "Mo_atom_farthest_off_a_site": {"height_A": -0.74, "neighbours_A": {"N": [2.08], "Mo": [2.32, 2.39, 2.42]}, "next_atom_beyond_those_A": 2.83, "Voronoi_volume_A3": 14.4, "from_the_nearest_Mo_site_A": 1.21, "Bader_charge_e": 0.21}, "host_atoms_well_off_their_sites": 4, "over_the_lowest_form_eV": {"r²SCAN": 0.4}}, {"form": "G", "Mo_atom_farthest_off_a_site": {"height_A": -0.33, "neighbours_A": {"N": [1.95], "Mo": [2.27, 2.31, 2.37]}, "next_atom_beyond_those_A": 2.7, "Voronoi_volume_A3": 12.9, "from_the_nearest_Mo_site_A": 1.71, "Bader_charge_e": 0.1}, "host_atoms_well_off_their_sites": 1, "over_the_lowest_form_eV": {"r²SCAN": 0.41}}, {"form": "H", "Mo_atom_farthest_off_a_site": {"height_A": -0.78, "neighbours_A": {"N": [2.11], "Mo": [2.35, 2.43, 2.47]}, "next_atom_beyond_those_A": 2.78, "Voronoi_volume_A3": 14.0, "from_the_nearest_Mo_site_A": 1.33, "Bader_charge_e": 0.17}, "host_atoms_well_off_their_sites": 4, "over_the_lowest_form_eV": {"r²SCAN": 0.42}}, {"form": "I", "Mo_atom_farthest_off_a_site": {"height_A": -1.1, "neighbours_A": {"Mo": [2.31, 2.38, 2.53, 2.6, 2.74, 2.87], "N": [2.54]}, "next_atom_beyond_those_A": 3.12, "Voronoi_volume_A3": 15.2, "from_the_nearest_Mo_site_A": 1.37, "Bader_charge_e": 0.09}, "host_atoms_well_off_their_sites": 3, "over_the_lowest_form_eV": {"r²SCAN": 0.45}}, {"form": "J", "Mo_atom_farthest_off_a_site": {"height_A": -0.37, "neighbours_A": {"N": [1.95], "Mo": [2.24, 2.35, 2.35]}, "next_atom_beyond_those_A": 2.73, "Voronoi_volume_A3": 13.0, "from_the_nearest_Mo_site_A": 1.4, "Bader_charge_e": 0.1}, "host_atoms_well_off_their_sites": 2, "over_the_lowest_form_eV": {"r²SCAN": 0.49}}, {"form": "K", "Mo_atom_farthest_off_a_site": {"height_A": -0.19, "neighbours_A": {"N": [2.2, 2.22, 2.27], "Mo": [2.34, 2.35, 2.47, 2.49], "Al": [2.66, 2.72, 2.76]}, "next_atom_beyond_those_A": 2.9, "Voronoi_volume_A3": 11.2, "from_the_nearest_Mo_site_A": 1.4, "Bader_charge_e": 0.38}, "host_atoms_well_off_their_sites": 2, "over_the_lowest_form_eV": {"r²SCAN": 0.64}}, {"form": "L", "Mo_atom_farthest_off_a_site": {"height_A": -0.12, "neighbours_A": {"N": [2.18, 2.19, 2.24], "Mo": [2.26, 2.41, 2.54, 2.55], "Al": [2.63, 2.68, 2.7]}, "next_atom_beyond_those_A": 3.05, "Voronoi_volume_A3": 11.2, "from_the_nearest_Mo_site_A": 1.42, "Bader_charge_e": 0.43}, "host_atoms_well_off_their_sites": 2, "over_the_lowest_form_eV": {"r²SCAN": 0.72}}], "formation_energy_eV": {"r²SCAN": 4.4, "PBEsol": 4.88, "RPBE": 4.29}, "main_hops": [{"hop": 1, "between_forms": ["A", "G"], "atoms_that_move_A": [["Mo", 0.99], ["Mo", 0.84]], "Mo_at_the_top": {"height_A": -1.08, "neighbours_A": {"Mo": [2.31, 2.41, 2.46, 2.65, 2.77, 2.86], "N": [2.34]}, "next_atom_beyond_those_A": 2.98, "Voronoi_volume_A3": 14.3, "Bader_charge_e": 0.09}, "top_over_its_two_ends_eV": {"r²SCAN": [0.44, 0.03]}, "top_over_the_lowest_form_eV": {"r²SCAN": 0.44}}, {"hop": 2, "between_forms": ["J", "G"], "atoms_that_move_A": [["Mo", 1.02], ["Mo", 0.92]], "Mo_at_the_top": {"height_A": -1.06, "neighbours_A": {"Mo": [2.24, 2.42, 2.49, 2.59, 2.71], "N": [2.28]}, "next_atom_beyond_those_A": 2.97, "Voronoi_volume_A3": 14.0, "Bader_charge_e": 0.11}, "top": "Its higher end, as no barrier was found between the two.", "top_over_its_two_ends_eV": {"r²SCAN": [0.0, 0.08]}, "top_over_the_lowest_form_eV": {"r²SCAN": 0.49}}, {"hop": 3, "between_forms": ["A", "J"], "atoms_that_move_A": [["Mo", 1.01], ["Mo", 0.83]], "Mo_at_the_top": {"height_A": -1.04, "neighbours_A": {"Mo": [2.28, 2.37, 2.44], "N": [2.3]}, "next_atom_beyond_those_A": 2.7, "Voronoi_volume_A3": 14.0, "Bader_charge_e": 0.09}, "top_over_its_two_ends_eV": {"r²SCAN": [0.57, 0.08]}, "top_over_the_lowest_form_eV": {"r²SCAN": 0.57}}, {"hop": 4, "between_forms": ["K", "L"], "atoms_that_move_A": [["Mo", 0.65]], "Mo_at_the_top": {"height_A": -1.56, "neighbours_A": {"Mo": [2.26, 2.31]}, "next_atom_beyond_those_A": 2.6, "Voronoi_volume_A3": 14.6, "Bader_charge_e": -0.14}, "top": "Its higher end, as no barrier was found between the two.", "top_over_its_two_ends_eV": {"r²SCAN": [0.07, 0.0]}, "top_over_the_lowest_form_eV": {"r²SCAN": 0.72}}, {"hop": 5, "between_forms": ["I", "K"], "atoms_that_move_A": [["Mo", 1.2]], "Mo_at_the_top": {"height_A": -1.03, "neighbours_A": {"Mo": [2.35, 2.38, 2.52, 2.59], "N": [2.47]}, "next_atom_beyond_those_A": 2.88, "Voronoi_volume_A3": 14.9, "Bader_charge_e": 0.12}, "top_over_its_two_ends_eV": {"r²SCAN": [0.28, 0.09]}, "top_over_the_lowest_form_eV": {"r²SCAN": 0.73}}, {"hop": 6, "between_forms": ["L", "H"], "atoms_that_move_A": [["Mo", 1.69], ["Mo", 1.17], ["Mo", 1.0], ["Mo", 0.84]], "Mo_at_the_top": {"height_A": -1.27, "neighbours_A": {"Mo": [2.36, 2.38, 2.48, 2.53, 2.64, 2.94], "N": [2.75]}, "next_atom_beyond_those_A": 3.03, "Voronoi_volume_A3": 14.8, "Bader_charge_e": 0.07}, "top_over_its_two_ends_eV": {"r²SCAN": [0.3, 0.6]}, "top_over_the_lowest_form_eV": {"r²SCAN": 1.02}}, {"hop": 7, "between_forms": ["I", "E"], "atoms_that_move_A": [["Mo", 1.42], ["Mo", 1.14], ["Mo", 1.05], ["Mo", 1.02]], "Mo_at_the_top": {"height_A": -1.03, "neighbours_A": {"Mo": [2.29, 2.39, 2.54, 2.55, 2.68], "N": [2.51, 2.68]}, "next_atom_beyond_those_A": 2.95, "Voronoi_volume_A3": 14.1, "Bader_charge_e": 0.17}, "top_over_its_two_ends_eV": {"r²SCAN": [0.57, 0.72]}, "top_over_the_lowest_form_eV": {"r²SCAN": 1.03}}], "lowest_route_along_[-111]": {"hops_in_a_repeat": 3, "repeat_A": {"[-111]": 5.46, "[1-12]": 0.0}, "highest_hop": 3, "migration_barrier_eV": {"r²SCAN": 0.57, "PBEsol": 0.46, "RPBE": 0.53}}, "lowest_route_along_[1-12]": {"hops_in_a_repeat": 7, "repeat_A": {"[-111]": 8.19, "[1-12]": 7.72}, "highest_hop": 7, "migration_barrier_eV": {"r²SCAN": 1.03, "PBEsol": 0.84, "RPBE": 0.98}}}], "result": {"in the perfect crystal": {"carried_in_r²SCAN_by": "the Mo vacancy", "activation_energy_eV": {"r²SCAN": 4.41, "PBEsol": 4.23, "RPBE": 3.96}}, "along [-111]": {"carried_in_r²SCAN_by": "the Mo vacancy", "activation_energy_eV": {"r²SCAN": 2.04, "PBEsol": 2.19, "RPBE": 1.78}}, "along [1-12]": {"carried_in_r²SCAN_by": "the Mo vacancy", "activation_energy_eV": {"r²SCAN": 2.17, "PBEsol": 2.37, "RPBE": 1.86}}, "easiest_direction_less_the_perfect_crystal_eV": {"r²SCAN": -2.38, "PBEsol": -2.04, "RPBE": -2.18}, "agreement": "The methods agree on the sign. In r²SCAN, PBEsol and RPBE the activation energy is lower along the interface. They span 0.34 eV, or 14% of the largest.", "log10_rates": {"about": "The common logarithm of (kT/h) exp(−E/kT), per second, with that activation energy as E. The prefactor is assumed, and entropies and correlation are left out, so it may be off by a few powers of ten.", "at_100_C": {"easiest direction": {"r²SCAN": -14.7, "PBEsol": -16.7, "RPBE": -11.2, "spread": 5.5}, "perfect crystal": {"r²SCAN": -46.7, "PBEsol": -44.2, "RPBE": -40.6, "spread": 6.1}}, "at_400_C": {"easiest direction": {"r²SCAN": -2.1, "PBEsol": -3.2, "RPBE": -0.2, "spread": 3.0}, "perfect crystal": {"r²SCAN": -19.9, "PBEsol": -18.5, "RPBE": -16.5, "spread": 3.4}}}}, "structures": {"of": "the Mo vacancy, at the interface, relaxed in r²SCAN", "cell_A": [[-2.7286, 7.7175, 0.0], [-10.9142, 0.0, 0.0], [-1.0442, -0.6612, 23.7837]], "interface_at_z_A": 11.89, "symbols": "N N N N N Al Al Al Al Al N N N N N Al Al Al Al Al Mo Mo Mo Mo Mo Mo Mo Mo Mo Mo Mo Mo N N N N N Al Al Al Al Al N N N N N Al Al Al Al Al N N N N N Al Al Al Al Al N N N N N Al Al Al Al Al N N N N N Al Al Al Al Al N N N N N Al Al Al Al Al Mo Mo Mo Mo Mo Mo Mo Mo Mo Mo Mo Mo Mo Mo Mo Mo Mo Mo Mo Mo Mo Mo Mo Mo Mo Mo Mo Mo Mo Mo Mo Mo Mo Mo Mo Mo Mo Mo Mo Mo Mo Mo Mo Mo Mo Mo Mo Mo Mo Mo Mo Mo Mo Mo Mo Mo Mo Mo Mo", "lowest_form_A": [[-8.13, 5.99, 20.38], [-5.42, 1.34, 20.42], [-5.43, 4.42, 20.34], [-2.67, -0.19, 20.37], [-2.71, 2.91, 20.39], [-6.33, -0.21, 21.06], [-6.36, 2.88, 21.02], [-6.3, 5.96, 21.0], [-3.6, 1.35, 21.03], [-3.64, 4.48, 21.0], [-2.67, 5.99, 20.38], [0.04, 1.34, 20.42], [0.03, 4.42, 20.34], [2.79, -0.19, 20.37], [2.75, 2.91, 20.39], [-0.88, -0.21, 21.06], [-0.9, 2.88, 21.02], [-0.84, 5.96, 21.0], [1.86, 1.35, 21.03], [1.82, 4.48, 21.0], [-7.07, 6.2, 23.65], [-5.21, 1.09, 23.52], [-6.07, 3.68, 23.65], [-4.33, 6.13, 23.61], [-2.48, 1.01, 23.63], [-3.35, 3.6, 23.63], [-1.61, 6.2, 23.65], [0.25, 1.09, 23.52], [-0.61, 3.68, 23.65], [1.13, 6.13, 23.61], [2.97, 1.01, 23.63], [2.11, 3.6, 23.63], [-0.94, -0.14, 12.84], [-6.32, 2.88, 13.03], [-6.42, 5.94, 13.02], [-3.66, 1.25, 12.74], [-3.69, 4.5, 12.85], [-8.21, 5.96, 13.5], [-5.45, 1.32, 13.5], [-5.45, 4.44, 13.53], [-2.76, -0.23, 13.52], [-2.79, 2.9, 13.34], [-8.2, 5.98, 15.39], [-5.43, 1.32, 15.38], [-5.44, 4.43, 15.43], [-2.71, -0.19, 15.4], [-2.74, 2.88, 15.31], [-0.9, -0.19, 15.99], [-6.36, 2.88, 15.98], [-6.37, 5.98, 15.98], [-3.63, 1.36, 15.98], [-3.63, 4.43, 15.98], [-6.36, -0.19, 17.89], [-6.37, 2.88, 17.88], [-6.36, 5.99, 17.87], [-3.64, 1.36, 17.88], [-3.62, 4.44, 17.88], [-8.16, 5.98, 18.49], [-5.44, 1.34, 18.5], [-5.44, 4.43, 18.46], [-2.7, -0.19, 18.48], [-2.72, 2.9, 18.49], [4.5, -0.21, 12.79], [-0.95, 2.92, 12.92], [-0.96, 5.96, 13.0], [1.84, 1.34, 12.77], [1.8, 4.4, 12.88], [-2.76, 6.0, 13.5], [-0.01, 1.39, 13.48], [-0.01, 4.43, 13.5], [2.7, -0.22, 13.5], [2.78, 2.88, 13.52], [-2.73, 5.99, 15.39], [0.03, 1.35, 15.37], [0.01, 4.43, 15.4], [2.74, -0.18, 15.38], [2.74, 2.89, 15.4], [4.55, -0.2, 16.0], [-0.93, 2.89, 15.96], [-0.91, 5.98, 15.97], [1.82, 1.35, 16.0], [1.81, 4.43, 16.0], [-0.9, -0.19, 17.88], [-0.92, 2.88, 17.86], [-0.9, 5.99, 17.87], [1.82, 1.35, 17.9], [1.83, 4.44, 17.89], [-2.7, 5.99, 18.48], [0.01, 1.35, 18.5], [0.01, 4.43, 18.46], [2.76, -0.19, 18.48], [2.74, 2.9, 18.49], [-6.88, 5.57, 2.04], [-5.05, 0.45, 2.02], [-5.94, 3.0, 2.02], [-4.13, 5.59, 2.04], [-2.34, 0.44, 2.0], [-3.24, 2.99, 2.02], [-2.31, 4.29, 4.26], [-3.22, 6.87, 4.26], [-1.41, 1.72, 4.26], [-5.04, 4.29, 4.26], [-5.96, 6.87, 4.27], [-4.13, 1.72, 4.26], [-3.21, 3.02, 6.51], [-4.13, 5.58, 6.49], [-2.3, 0.44, 6.49], [-5.94, 3.02, 6.48], [-6.83, 5.58, 6.49], [-5.02, 0.45, 6.52], [-4.12, 1.74, 8.78], [-4.98, 4.29, 8.75], [-5.9, 6.88, 8.73], [-1.42, 1.72, 8.74], [-2.27, 4.3, 8.71], [-3.18, 6.86, 8.71], [-4.95, 0.45, 10.91], [-6.05, 3.01, 10.93], [-6.69, 5.61, 10.9], [-2.24, 0.4, 10.88], [-4.08, 5.49, 10.91], [-1.42, 5.57, 2.03], [0.4, 0.45, 2.02], [-0.49, 3.0, 2.02], [1.32, 5.59, 2.04], [3.12, 0.44, 2.0], [2.22, 2.99, 2.02], [3.15, 4.3, 4.26], [2.23, 6.87, 4.25], [4.06, 1.72, 4.27], [0.42, 4.29, 4.26], [-0.5, 6.87, 4.26], [1.33, 1.72, 4.24], [2.25, 3.02, 6.49], [1.34, 5.6, 6.5], [3.16, 0.44, 6.48], [-0.48, 3.02, 6.47], [-1.4, 5.58, 6.49], [0.42, 0.44, 6.5], [1.32, 1.74, 8.68], [0.43, 4.33, 8.69], [-0.44, 6.9, 8.74], [4.06, 1.73, 8.76], [3.16, 4.3, 8.7], [2.27, 6.87, 8.71], [0.39, 0.44, 10.9], [-0.54, 3.01, 10.87], [-1.24, 5.67, 10.9], [3.19, 0.51, 10.87], [2.11, 3.05, 10.86], [1.43, 5.57, 10.91]], "top_of_the_easiest_route_A": [[-8.13, 5.99, 20.38], [-5.42, 1.34, 20.42], [-5.43, 4.42, 20.34], [-2.67, -0.19, 20.37], [-2.71, 2.91, 20.39], [-6.33, -0.21, 21.06], [-6.36, 2.88, 21.02], [-6.3, 5.96, 21.0], [-3.6, 1.35, 21.03], [-3.64, 4.48, 21.0], [-2.67, 5.99, 20.38], [0.04, 1.34, 20.42], [0.03, 4.42, 20.34], [2.79, -0.19, 20.37], [2.75, 2.91, 20.39], [-0.88, -0.21, 21.06], [-0.9, 2.88, 21.02], [-0.84, 5.96, 21.0], [1.86, 1.35, 21.03], [1.82, 4.48, 21.0], [-7.07, 6.2, 23.65], [-5.21, 1.09, 23.52], [-6.07, 3.68, 23.65], [-4.33, 6.13, 23.61], [-2.48, 1.01, 23.63], [-3.35, 3.6, 23.63], [-1.61, 6.2, 23.65], [0.25, 1.09, 23.52], [-0.61, 3.68, 23.65], [1.13, 6.13, 23.61], [2.97, 1.01, 23.63], [2.11, 3.6, 23.63], [-0.84, -0.3, 12.8], [-6.31, 2.81, 12.96], [-6.36, 5.91, 12.99], [-3.58, 1.3, 12.84], [-3.61, 4.37, 12.91], [-8.17, 5.91, 13.51], [-5.41, 1.23, 13.39], [-5.41, 4.36, 13.51], [-2.65, -0.24, 13.42], [-2.67, 2.82, 13.54], [-8.16, 5.93, 15.39], [-5.41, 1.26, 15.33], [-5.41, 4.38, 15.41], [-2.67, -0.24, 15.35], [-2.69, 2.84, 15.42], [-0.88, -0.25, 16.0], [-6.32, 2.82, 15.97], [-6.33, 5.94, 15.96], [-3.62, 1.28, 15.97], [-3.61, 4.38, 16.01], [-6.34, -0.22, 17.88], [-6.35, 2.84, 17.87], [-6.34, 5.96, 17.86], [-3.62, 1.32, 17.88], [-3.61, 4.41, 17.9], [-8.14, 5.96, 18.48], [-5.42, 1.31, 18.5], [-5.43, 4.4, 18.46], [-2.69, -0.22, 18.48], [-2.7, 2.87, 18.49], [4.48, -0.33, 12.78], [-0.87, 2.82, 12.99], [-0.9, 5.86, 13.03], [1.86, 1.24, 12.83], [1.84, 4.35, 12.88], [-2.68, 5.9, 13.54], [0.03, 1.27, 13.51], [0.05, 4.35, 13.54], [2.73, -0.31, 13.53], [2.8, 2.8, 13.5], [-2.7, 5.92, 15.42], [0.05, 1.28, 15.39], [0.06, 4.37, 15.43], [2.77, -0.24, 15.41], [2.77, 2.83, 15.39], [4.58, -0.24, 15.99], [-0.88, 2.83, 16.0], [-0.88, 5.92, 16.0], [1.85, 1.3, 16.01], [1.86, 4.38, 16.01], [-0.88, -0.22, 17.89], [-0.89, 2.85, 17.9], [-0.88, 5.95, 17.88], [1.84, 1.32, 17.9], [1.85, 4.41, 17.89], [-2.69, 5.96, 18.49], [0.03, 1.31, 18.51], [0.03, 4.4, 18.47], [2.77, -0.22, 18.48], [2.76, 2.87, 18.49], [-6.88, 5.6, 2.03], [-5.06, 0.47, 2.02], [-5.96, 3.03, 2.01], [-4.14, 5.62, 2.04], [-2.34, 0.47, 2.0], [-3.24, 3.02, 2.01], [-2.32, 4.34, 4.25], [-3.24, 6.92, 4.24], [-1.42, 1.76, 4.25], [-5.05, 4.34, 4.25], [-5.97, 6.91, 4.25], [-4.15, 1.76, 4.24], [-3.21, 3.09, 6.46], [-4.12, 5.65, 6.47], [-2.31, 0.52, 6.47], [-5.98, 3.09, 6.45], [-6.88, 5.66, 6.45], [-5.06, 0.51, 6.46], [-4.2, 1.88, 8.61], [-5.05, 4.41, 8.65], [-5.91, 6.91, 8.64], [-1.49, 1.78, 8.84], [-2.33, 4.39, 8.71], [-3.2, 6.95, 8.72], [-6.07, 3.15, 10.87], [-6.66, 5.64, 10.93], [-3.62, 0.72, 10.68], [-3.39, 3.34, 10.9], [-4.0, 5.84, 10.94], [-1.43, 5.6, 2.03], [0.4, 0.47, 2.02], [-0.5, 3.02, 2.01], [1.31, 5.62, 2.04], [3.11, 0.47, 2.0], [2.21, 3.02, 2.02], [3.12, 4.34, 4.25], [2.21, 6.92, 4.24], [4.03, 1.77, 4.24], [0.4, 4.34, 4.25], [-0.51, 6.91, 4.27], [1.31, 1.77, 4.26], [2.22, 3.08, 6.49], [1.32, 5.66, 6.51], [3.14, 0.51, 6.5], [-0.51, 3.08, 6.5], [-1.41, 5.66, 6.47], [0.4, 0.51, 6.5], [1.28, 1.81, 8.71], [0.39, 4.38, 8.68], [-0.44, 6.97, 8.75], [4.01, 1.82, 8.73], [3.1, 4.4, 8.7], [2.3, 6.98, 8.8], [0.54, 0.45, 10.92], [-0.59, 3.08, 10.91], [-1.22, 5.7, 10.9], [3.15, 0.59, 10.88], [2.11, 3.21, 10.83], [1.44, 5.78, 11.0]]}, "notes_on_the_results": {"doubts": ["For the Mo vacancy, at the interface: in this narrow cell it can travel through its periodic image, by a closed row of displaced atoms or by leaving a part of itself behind, which is no lone defect's route. Such forms, and the hops whose proposed paths do so, were set aside. "]}, "run_times": ["search for forms and paths on the learned potential PET-MAD, 3 runs (151 to 153 atoms): 173 to 7,195 s each on 16 vCPUs (AMD EPYC).", "r²SCAN relaxations of forms, paths and saddles in the DFT code, 87 runs (127 to 153 atoms): 30 to 6,823 s each on 8 vCPUs (AMD EPYC, AMD EPYC 9755, Intel Xeon).", "search for forms and paths on the learned potential PET-MAD, 32 runs (127 to 153 atoms): 3 to 1,901 s each on 8 vCPUs (AMD EPYC, Intel Xeon).", "r²SCAN single point, with a search for lower electronic states, in the DFT code, 10 runs (127 to 152 atoms): 37 to 99 s each on one H200.", "r²SCAN single point, with a search for lower electronic states, in the DFT code, 8 runs (129 to 151 atoms): 36 to 49 s each on one H100.", "PBEsol stresses of the perfect crystal, for its lattice, in the DFT code (1 atoms): 5 s on 16 vCPUs (AMD EPYC).", "PBEsol single point, with a search for lower electronic states, in the DFT code, 4 runs (127 to 152 atoms): 24 to 32 s each on one H200.", "PBEsol single point, with a search for lower electronic states, in the DFT code, 5 runs (129 to 151 atoms): 22 to 34 s each on one H100.", "RPBE stresses of the perfect crystal, for its lattice, in the DFT code (1 atoms): 4 s on 16 vCPUs (AMD EPYC).", "RPBE single point, with a search for lower electronic states, in the DFT code, 4 runs (127 to 152 atoms): 24 to 29 s each on one H200.", "RPBE single point, with a search for lower electronic states, in the DFT code, 5 runs (129 to 151 atoms): 20 to 31 s each on one H100.", "r²SCAN single point, with a search for lower electronic states, in the DFT code, 19 runs (128 to 153 atoms): 387 to 2,422 s each on 16 vCPUs (AMD EPYC, AMD EPYC 9755, Intel Xeon, Intel Xeon 6975P-C).", "PBEsol single point, with a search for lower electronic states, in the DFT code, 6 runs (128 to 153 atoms): 217 to 625 s each on 16 vCPUs (AMD EPYC, Intel Xeon, Intel Xeon Platinum 8488C).", "RPBE single point, with a search for lower electronic states, in the DFT code, 6 runs (128 to 153 atoms): 160 to 616 s each on 16 vCPUs (AMD EPYC, AMD EPYC 9755, Intel Xeon, Intel Xeon 6975P-C).", "r²SCAN relaxations of forms, paths and saddles in the DFT code, in which at least one calculation stopped for want of memory, 2 runs: 553 to 3,922 s each on 8 vCPUs (AMD EPYC 9755).", "r²SCAN relaxations of forms, paths and saddles in the DFT code, 2 runs (129 atoms): 496 to 7,047 s each on 16 vCPUs (AMD EPYC 9755, Intel Xeon 6975P-C)."]}